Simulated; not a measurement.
{"formula": "Sc3NiIn5", "space_group": "P-62m", "property": "orbital make-up of the electronic states", "method": {"name": "r²SCAN, with Löwdin's projections of the states", "program": "our DFT code", "known_error": "In our tests on 61 crystals, our DFT code and VASP agreed within 0.05 eV on a centre and 1 point on a share nine times in ten, but another choice of orbitals often changes a share by 10 to 60% of itself, and typically moves a centre by 0.1 eV, or by 0.3 for an early metal's d and 0.7 for a metal's p."}, "notes": ["Our DFT code projects the states on free atoms' orbitals, made orthogonal by Löwdin's method, and our own script averages over energy, so counts and shares are approximate.", "A shell's centre is the mean energy of the middle 80% of its filled states, over all its element's atoms, and its marks are the means around their 10% and 90% points. Its count includes its share of the bonds, so a formally empty shell has one too.", "Energies are from the Fermi level, and states are counted down to −12 eV, or −17 for Sc 3d, In 5s and In 5p. A shell may have gaps between its marks, so its centre is a mean and needn't be a level. Weight in a distant band can pull a mark far out, and the centre too.", "Densities of states are of both spins, and are converged to about 5%, except beside narrow peaks and in dips. Those at the Fermi level are averaged over about 0.1 eV, so beside a steep edge they take in its tail.", "The rest of the states lies in shells that aren't named, such as most elements' outer s, or in no orbital, as between the atoms. Most metals' empty p shells aren't projected on, so their neighbours' counts and shares take in part of that weight.", "The d shell of Sc is wide enough to take in part of the neighbours' states, so its weight in the filled states and at the Fermi level can be too high.", "These states are calculated without spin–orbit coupling, which would split In 5p."], "structure": {"cell": {"a": 7.287, "c": 4.146}, "sites": [["Sc", "3f", 0.3869, 0, 0], ["Ni", "1a", 0, 0, 0], ["In", "2d", "1/3", "2/3", 0.5], ["In", "3g", 0.7607, 0, 0.5]], "relaxed_in": "r²SCAN", "starting_structure": "a guess, made by putting other elements into a known structure and scaling its cell"}, "values": {"filled_shells": {"Sc 3d": {"electrons_per_atom": 1.8, "centre_eV": -1.65, "lower_mark_eV": -5.1, "upper_mark_eV": -0.3}, "Ni 3d": {"electrons_per_atom": 8.9, "centre_eV": -2.02, "lower_mark_eV": -2.8, "upper_mark_eV": -1.3}, "In 5s": {"electrons_per_atom": 1.1, "centre_eV": -6.34, "lower_mark_eV": -8.9, "upper_mark_eV": -2.6}, "In 5p": {"electrons_per_atom": 2.5, "centre_eV": -3.03, "lower_mark_eV": -7.1, "upper_mark_eV": -0.8}}, "states_at_the_fermi_level_per_eV_per_atom": 0.36, "mean_states_per_eV_per_atom_in_ranges_from_the_fermi_level": {"−1.5 to 0 eV": 0.6, "−0.3 to 0 eV": 0.34, "0 to 0.3 eV": 0.4, "0 to 1.5 eV": 0.64}, "shares_at_the_fermi_level_percent": {"Sc 3d": 61, "In 5p": 25, "Ni 3d": 6, "In 5s": 3, "the rest": 5}, "states_at_the_fermi_level_per_eV_per_atom_of_its_element": {"Sc 3d": 0.66, "Ni 3d": 0.19, "In 5s": 0.02, "In 5p": 0.16}}, "ground_state": {"method": "r²SCAN", "program": "our DFT code", "energy_above_hull_meV_per_atom": 40, "magnetic_order": "none"}, "notes_on_the_results": {"notes": ["Within 1.5 eV of the Fermi level the density of states, per eV and atom and averaged over about 0.1 eV, is highest (0.89) at −1.05 eV. Within 1.5 eV of the Fermi level it is lowest (0.32) at −0.15 eV."]}, "run_times": {"this_property": ["Our DFT code, r²SCAN single point with density of states (9 atoms, 324 k-points, 1,936-point k-mesh for the density of states): 24 s on 16 vCPUs (AMD EPYC)."]}}